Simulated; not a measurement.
{"property": "how strain changes a point defect's energies", "host": "α-Al2O3", "formula": "Al2O3", "defect": "an interstitial Fe", "symbol": "Fe_i", "method": "Plane-wave PAW DFT, in a supercell of 190 sites with one k-point away from Γ, Gaussian smearing of 0.01 eV and no symmetry, at 0 K and without vibrations, dispersion or spin–orbit coupling. Each charge starts from its own lowest site, structure and spin, which a search of many sites, rebonded shapes and random moves had found in r²SCAN and HSE06, without strain. HSE06 relaxed the atoms to 0.005 eV/Å without strain, and to 0.01 at each strain of the series. DD-r²SCAN and r²SCAN each moved the atoms again, without strain. Each method has its own lattice and elastic constants, and its cutoff's middle is 510 eV in HSE06, 570 eV in DD-r²SCAN and 570 eV in r²SCAN. DD-r²SCAN is a dielectric-dependent global hybrid on r²SCAN, whose 32.2% of exact exchange is the inverse of r²SCAN's optical permittivity. G₀W₀ gives only the slope of the host's gap, on r²SCAN's orbitals and lattice and among 4×4×4 k-points. Each relaxed cell was searched for lower electronic states, with an open shell's net spin held. A strained one starts from the unstrained structure and magnetic order, so another form may come lower under strain. Dipoles come from the stress less the perfect supercell's, averaged over the defect's own symmetry. Charged formation energies have Kumagai and Oba's correction, with r²SCAN's static permittivity and its slope in the strain. Their dipoles take the band edge's own slope, in place of the program's estimated offset.", "known_error": "Against measurements, and as a share of their mean size, HSE06 missed the volumes of 12 dopants in Si, Ge, GaAs and diamond by 20% on average, the pressure shifts of 16 levels in Si, Ge, GaAs and InP by 19%, and the traceless dipoles of 6 defects in Si and diamond by 26%, with every clear sign right. Most of those levels' shifts are largely the band's own. No other host was checked, and so no oxide or nitride.", "definitions": "Strain and stress are positive in tension. The conventional cell's a lies along x and its b in the plane of x and y, and tensors are listed as xx, yy, zz, yz, xz and xy. The elastic dipole is minus the formation energy's slope in the strain, with the atoms' chemical potentials fixed. The relaxation volume is that energy's slope in the pressure, where 1 Å³ is 6.24 meV/GPa. It's the crystal's change of volume at a fixed number of sites. An atom's listed neighbours are only its nearest, and may leave out bonds that are over about a tenth longer. A charged defect's values depend on where its electrons go, and have the Fermi level tied to the valence band's top unless they name the conduction band. Where a strain splits either edge, dipoles and slopes take its mean, while the series takes the highest valence state and the lowest conduction one. Under biaxial strain the crystal is a film on the named plane with a free face, and under uniaxial stress a bar along the named direction with free sides, both by linear elasticity. The values hold only for the printed form and its copies under the host's symmetry. Any form on an unlike site or along an unlike bond wasn't strained, though it can lie close in energy and have slopes of the other sign.", "notes": ["At the charge +2: Another spin lay close in the search, so the spin is uncertain.", "By the search it can also take the charge -2, 0 and +4, at which it wasn't strained.", "All the methods share a supercell and k-point that needn't have the host's symmetry. Where an unpaired electron has nearly equal orbitals to choose from, that can pick one or turn the dipole."], "host_crystal": {"space_group": "R-3c", "a_b_c_Å": {"HSE06": [4.753, 4.753, 12.98], "DD-r²SCAN": [4.719, 4.719, 12.89], "r²SCAN": [4.759, 4.759, 12.996]}, "volume_per_atom_Å3": {"HSE06": 8.46, "DD-r²SCAN": 8.29, "r²SCAN": 8.5}, "bulk_modulus_GPa": {"HSE06": 258, "DD-r²SCAN": 277, "r²SCAN": 255}, "elastic_constants_in_HSE06_GPa": {"C11": 500, "C12": 166, "C13": 121, "C14": 21, "C24": -21, "C33": 503, "C44": 150, "C56": 21, "C66": 167}, "band_gap_eV": {"HSE06": 8.17, "DD-r²SCAN": 10.51, "r²SCAN": 7.15}, "gap_under_pressure_meV_per_GPa": {"HSE06": 51.3, "DD-r²SCAN": 50.2, "r²SCAN": 49.6, "G₀W₀": 56.8}, "dipole_to_add_per_unit_charge_for_the_conduction_band_in_HSE06_eV": [17.6, 17.6, 5.3, 0.0, 0.0, 0.0]}, "states": [{"charge": 3, "net_spin_μB": 1, "structure_in_HSE06": {"point_group_within_0.04_Å": "-3", "in_words": "One Fe lies between the sites, with 6 O at 1.88 to 1.89 Å and 2 Al at 2.27 Å. The host's other largest moves are Al by 0.35 Å and Al by 0.35 Å. The largest moments, in μB, are 0.93 on Fe.", "nearest_atoms_Å": ["Fe 0.00 0.00 0.00", "O 0.74 1.36 -1.06", "O -1.55 -0.03 -1.06", "O 1.55 0.03 1.06", "O -0.74 -1.36 1.06", "O -0.81 1.33 1.06", "O 0.81 -1.33 -1.06", "Al 0.00 0.00 2.27", "Al 0.00 0.00 -2.27"]}, "Bader_charges_and_volumes_in_HSE06": "Fe +1.47 e and 6.5 Å³; the perfect host's Al +2.59 e and 3.1 Å³; the perfect host's O -1.72 e and 12.0 Å³", "elastic_dipole_eV": {"HSE06": [7.1, 7.1, 47.0, 0.0, 0.0, 0.0], "DD-r²SCAN": [7.4, 7.4, 49.2, 0.0, 0.0, 0.0], "r²SCAN": [7.7, 7.7, 47.2, 0.0, 0.0, 0.0]}, "relaxation_volume_Å3": {"HSE06": 13.3, "DD-r²SCAN": 12.9, "r²SCAN": 13.6}, "relaxation_volume_with_the_Fermi_level_at_the_conduction_band_Å3": {"HSE06": 37.9, "DD-r²SCAN": 37.0, "r²SCAN": 37.5}, "slopes_of_the_formation_energy": {"meV_per_%_of_biaxial_strain": {"(0 0 1)": {"HSE06": 85, "DD-r²SCAN": 89, "r²SCAN": 70}}, "meV_per_%_of_strain_under_uniaxial_stress": {"[1 0 0]": {"HSE06": 30, "DD-r²SCAN": 31, "r²SCAN": 25}}}}, {"charge": 2, "net_spin_μB": 0, "structure_in_HSE06": {"point_group_within_0.1_Å": "-3", "in_words": "One Fe lies between the sites, with 6 O at 1.94 Å and 2 Al at 2.22 Å.", "nearest_atoms_Å": ["Fe 0.00 0.00 0.00", "O -0.86 1.36 1.08", "O 0.75 1.43 -1.08", "O -1.61 -0.07 -1.08", "O 1.61 0.07 1.08", "O -0.75 -1.43 1.08", "O 0.86 -1.36 -1.08", "Al 0.00 0.00 2.22", "Al 0.00 0.00 -2.22"]}, "Bader_charges_and_volumes_in_HSE06": "Fe +1.06 e and 7.4 Å³", "elastic_dipole_eV": {"HSE06": [5.9, 5.9, 33.8, 0.0, 0.0, 0.0], "DD-r²SCAN": [7.5, 7.5, 37.1, 0.0, 0.0, 0.0], "r²SCAN": [7.0, 7.0, 34.6, 0.0, 0.0, 0.0]}, "relaxation_volume_Å3": {"HSE06": 9.9, "DD-r²SCAN": 10.4, "r²SCAN": 10.5}, "relaxation_volume_with_the_Fermi_level_at_the_conduction_band_Å3": {"HSE06": 26.3, "DD-r²SCAN": 26.5, "r²SCAN": 26.4}, "slopes_of_the_formation_energy": {"meV_per_%_of_biaxial_strain": {"(0 0 1)": {"HSE06": 46, "DD-r²SCAN": 29, "r²SCAN": 23}}, "meV_per_%_of_strain_under_uniaxial_stress": {"[1 0 0]": {"HSE06": 16, "DD-r²SCAN": 10, "r²SCAN": 8}}}}, {"charge": 1, "net_spin_μB": 3, "structure_in_HSE06": {"point_group_within_0.04_Å": "-3", "in_words": "One Fe lies between the sites, with 6 O at 2.05 to 2.07 Å and 2 Al at 2.19 Å. The largest moments, in μB, are 2.67 on Fe.", "nearest_atoms_Å": ["Fe 0.00 0.00 0.00", "O 0.93 1.44 1.13", "O -0.79 1.52 -1.13", "O 0.79 -1.52 1.13", "O -0.93 -1.44 -1.14", "O 1.73 -0.09 -1.14", "O -1.73 0.09 1.14", "Al -0.01 0.00 2.19", "Al 0.01 0.00 -2.19"]}, "Bader_charges_and_volumes_in_HSE06": "Fe +0.65 e and 8.7 Å³", "elastic_dipole_eV": {"HSE06": [13.4, 13.4, 28.3, 0.0, 0.0, 0.0], "DD-r²SCAN": [13.9, 13.9, 29.6, 0.0, 0.0, 0.0], "r²SCAN": [13.9, 13.9, 28.4, 0.0, 0.0, 0.0]}, "relaxation_volume_Å3": {"HSE06": 11.7, "DD-r²SCAN": 11.3, "r²SCAN": 12.0}, "relaxation_volume_with_the_Fermi_level_at_the_conduction_band_Å3": {"HSE06": 19.9, "DD-r²SCAN": 19.3, "r²SCAN": 19.9}, "slopes_of_the_formation_energy": {"meV_per_%_of_biaxial_strain": {"(0 0 1)": {"HSE06": -132, "DD-r²SCAN": -135, "r²SCAN": -144}}, "meV_per_%_of_strain_under_uniaxial_stress": {"[1 0 0]": {"HSE06": -46, "DD-r²SCAN": -48, "r²SCAN": -51}}}}], "levels": [{"transition": "(+3/+2)", "above_the_valence_band_eV": {"HSE06": 1.93, "DD-r²SCAN": 2.71, "r²SCAN": 1.33}, "growth_of_its_distance_from_the_valence_band_meV_per_GPa": {"HSE06": -21, "DD-r²SCAN": -15, "r²SCAN": -19}, "growth_of_its_distance_from_the_conduction_band_meV_per_GPa": {"HSE06": 73, "DD-r²SCAN": 66, "r²SCAN": 69}}, {"transition": "(+2/+1)", "above_the_valence_band_eV": {"HSE06": 4.67, "DD-r²SCAN": 5.77, "r²SCAN": 4.1}, "growth_of_its_distance_from_the_valence_band_meV_per_GPa": {"HSE06": 11, "DD-r²SCAN": 5, "r²SCAN": 9}, "growth_of_its_distance_from_the_conduction_band_meV_per_GPa": {"HSE06": 40, "DD-r²SCAN": 45, "r²SCAN": 41}}], "agreement_of_the_methods": "Each of the defect's volumes and slopes has 3 methods. Of the 16 that aren't close to zero, they agree on every sign, and their range is a median 9% of the largest size. They agree on the order of the charges' volumes.", "series_in_HSE06": {"hydrostatic_pressure": {"volume_change_%": [-1.5, 0.0, 1.5], "pressure_GPa": [3.99, 0.0, -3.74], "band_gap_eV": [8.369, 8.17, 7.973], "charge_+3": {"change_in_formation_energy_meV": [325, 0, -315], "the_same_at_the_conduction_band_meV": [922, 0, -906], "mean_distance_from_Fe_to_its_6_nearest_O_Å": [1.876, 1.882, 1.887]}, "charge_+2": {"change_in_formation_energy_meV": [244, 0, -234], "the_same_at_the_conduction_band_meV": [642, 0, -628], "mean_distance_from_Fe_to_its_6_nearest_O_Å": [1.934, 1.94, 1.947]}, "charge_+1": {"change_in_formation_energy_meV": [286, 0, -277], "the_same_at_the_conduction_band_meV": [485, 0, -474], "mean_distance_from_Fe_to_its_6_nearest_O_Å": [2.053, 2.062, 2.071]}, "(+3/+2)_above_the_valence_band_eV": [1.844, 1.925, 2.006], "(+2/+1)_above_the_valence_band_eV": [4.71, 4.668, 4.625]}, "biaxial_strain_on_(0 0 1)": {"strain_%": [-2.0, -1.0, 0.0, 1.0, 2.0], "stress_GPa": [-13.01, -6.29, 0.0, 5.88, 11.37], "volume_change_per_unit_strain": 1.52, "band_gap_eV": [8.594, 8.408, 8.17, 7.843, 7.519], "rise_of_the_valence_top_beyond_its_mean_slope_meV": [222, 88, 0, -2, -6], "charge_+3": {"change_in_formation_energy_meV": [521, 184, 0, 85, 172], "the_same_at_the_conduction_band_meV": [1793, 898, 0, -896, -1781], "mean_distance_from_Fe_to_its_6_nearest_O_Å": [1.869, 1.875, 1.882, 1.888, 1.895]}, "charge_+2": {"change_in_formation_energy_meV": [370, 134, 0, 46, 96], "the_same_at_the_conduction_band_meV": [1218, 610, 0, -607, -1206], "mean_distance_from_Fe_to_its_6_nearest_O_Å": [1.925, 1.933, 1.94, 1.948, 1.956]}, "charge_+1": {"change_in_formation_energy_meV": [493, 222, 0, -133, -264], "the_same_at_the_conduction_band_meV": [917, 460, 0, -460, -915], "mean_distance_from_Fe_to_its_6_nearest_O_Å": [2.042, 2.052, 2.062, 2.072, 2.083]}, "(+3/+2)_above_the_valence_band_eV": [1.774, 1.875, 1.925, 1.887, 1.848], "(+2/+1)_above_the_valence_band_eV": [4.791, 4.756, 4.668, 4.489, 4.308]}, "uniaxial_stress_along_[1 0 0]": {"strain_%": [-1.0, 0.0, 1.0], "stress_GPa": [-4.3, 0.0, 4.23], "volume_change_per_unit_strain": 0.53, "band_gap_eV": [8.242, 8.17, 8.053], "rise_of_the_valence_top_beyond_its_mean_slope_meV": [40, 0, 0], "charge_+3": {"change_in_formation_energy_meV": [88, 0, 32], "the_same_at_the_conduction_band_meV": [304, 0, -319], "mean_distance_from_Fe_to_its_6_nearest_O_Å": [1.879, 1.882, 1.884]}, "charge_+2": {"change_in_formation_energy_meV": [66, 0, 17], "the_same_at_the_conduction_band_meV": [210, 0, -217], "mean_distance_from_Fe_to_its_6_nearest_O_Å": [1.938, 1.94, 1.943]}, "charge_+1": {"change_in_formation_energy_meV": [90, 0, -51], "the_same_at_the_conduction_band_meV": [162, 0, -168], "mean_distance_from_Fe_to_its_6_nearest_O_Å": [2.059, 2.062, 2.065]}, "(+3/+2)_above_the_valence_band_eV": [1.903, 1.925, 1.91], "(+2/+1)_above_the_valence_band_eV": [4.692, 4.668, 4.601]}}, "run_times": ["HSE06 relaxation and search for lower states of the perfect supercell, in the DFT code (190 atoms): 35 s on one H200.", "HSE06 relaxation and search for lower states, in the DFT code, 3 runs (191 atoms): 52 to 61 s each on one H100.", "HSE06 relaxations and searches for lower states under strain of the perfect supercell, in the DFT code (190 atoms): 43 s on one H100.", "HSE06 relaxations and searches for lower states under strain of the perfect supercell, in the DFT code, 2 runs (190 atoms): 41 to 74 s each on one H200.", "HSE06 relaxations and searches for lower states under strain, in the DFT code, 3 runs (191 atoms): 353 to 542 s each on one H100.", "DD-r²SCAN relaxation and search for lower states of the perfect supercell, in the DFT code (190 atoms): 36 s on one H200.", "DD-r²SCAN relaxation and search for lower states, in the DFT code, 3 runs (191 atoms): 80 to 230 s each on one H100.", "r²SCAN relaxation and search for lower states of the perfect supercell, in the DFT code (190 atoms): 118 s on 8 vCPUs (AMD EPYC).", "r²SCAN relaxation and search for lower states, in the DFT code, 3 runs (191 atoms): 620 to 2,995 s each on 8 vCPUs (Intel Xeon)."]}